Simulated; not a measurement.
{"material": "R-3m RbHoSe₂(0001) on C2/m Sc₂Si₂O₇(010)", "family": "junctions of semiconductors and insulators", "design": {"substrate": "Sc2Si2O7", "film": "RbHoSe2", "fit": 1}, "method": "One abrupt interface between two stoichiometric slabs in vacuum, at 0 K, with the film strained to the substrate. Indices are on the axes of each space group's standard setting. Each crystal was relaxed beforehand in r²SCAN+rVV10 in VASP. The learned potential PET-MAD ranked its faces and endings, and with D3 chose the arrangement, and but for magnetic metals and some other magnets set the film's thinning and inner displacements and each slab's far face, which DFT holds as they are. r²SCAN+rVV10 in our DFT code (PAW, 480 eV, dipole correction) relaxed up to 6 Å on each side of the interface, and the same atoms of each slab alone, for up to three pairs of endings. The values are those of the pair with the highest work of separation less the cost of its two cuts, which is the potential's less what the bare slabs gain in DFT. Band edges are those of the unstrained bulk crystals in HSE06, plus any spin–orbit shift from r²SCAN in VASP, lined up by the atoms' potentials in each slab's middle, and followed to the interface along any field there.", "check_against_measurements": {"summary": "The valence offsets were compared with published measurements on 103 pairs, whatever face was measured, and the conduction offsets on 40, many of them derived from measured gaps. They were 0.91 and 0.93 eV off (root mean square). Half of the valence offsets were within 0.38 eV, but 19 missed by over 1 eV, and the worst by 3.9 eV. Sorted afterwards, those with a face that is said to be made neutral by a partly filled plane, or with a warning of a field, did no better than predicting no change, and those with a gap of over 6 eV were about 1.2 eV off. The work and the dipole are unchecked. About a fifth of the library was added after this comparison: most of its magnets, ordered alloys and semimetals, every crystal of over 24 atoms, and those with Pr, Nd or a noble gas.", "properties": {"valence offset": {"bar": "missed, with a mean error in a change of 0.92 eV, against a bar of 0.35 and 1.76 for predicting no change", "least_change_taken_as_resolved": "0.95 eV"}, "conduction offset": {"bar": "missed, with a mean error in a change of 0.70 eV, against a bar of 0.35 and 1.42 for predicting no change", "least_change_taken_as_resolved": "0.95 eV"}}}, "known_limit": "Where our DFT code holds a lanthanide's 4f shell in the core, it uses pslibrary's PAW files with an added f projector. That projector was set by agreement with VASP, so a repeat in VASP isn't wholly independent.", "warnings": ["The 4f electrons of Ho are held in the core, as for a trivalent atom, by pslibrary's PAW files with an added f projector that was set by agreement with VASP.", "Nothing tests how far the two crystals would react in time, or whether this interface could be grown. Other faces, endings or oxygen contents can give very different values."], "caution": "Some of these results are doubtful; see the notes after them.", "substrate": {"formula": "Sc2Si2O7", "space_group": "C2/m", "lattice_lengths_A": [6.513, 8.496, 4.681], "face": "(010)", "cells_in_the_ending": 1, "outer_planes_before_relaxing": "ScO₂, Si₂O₃ at 1.6 Å, ScO₂ at 3.1 Å", "on_the_relaxed_bare_face": "each element's outermost atom lies at a depth of 0.0 Å for O, 0.1 Å for Sc and 1.3 Å for Si", "hse06_gap_eV": 6.39, "r2scan_rvv10_gap_without_spin_orbit_coupling_eV": 4.94, "spin_orbit_coupling_included": false, "bare_ionisation_energy_eV": 7.29, "bare_electron_affinity_eV": 0.9}, "film": {"formula": "RbHoSe2", "space_group": "R-3m", "lattice_lengths_A": [4.176, 4.176, 23.696], "face": "(0001)", "cells_in_the_ending": 2, "outer_planes_before_relaxing": "Rb, Se₂ at 2.4 Å", "on_the_relaxed_bare_face": "each element's outermost atom lies at a depth of 0.0 Å for Rb, 2.1 Å for Se and 3.7 Å for Ho", "note": "The lattice lengths are the unstrained crystal's, and the bare levels the strained film's.", "hse06_gap_eV": 2.56, "r2scan_rvv10_gap_without_spin_orbit_coupling_eV": 2.26, "spin_orbit_coupling_included": true, "bare_ionisation_energy_eV": 1.66, "bare_electron_affinity_eV": -0.9}, "fit": "6 cells of RbHoSe₂(0001) on 3 of Sc₂Si₂O₇(010), with [1-100] along [101], in 89.2 Å² and 237 atoms; the film is strained by +2.3% and −3.8% in the plane and +0.1% along its normal", "values": {"valence_offset_eV": 3.68, "conduction_offset_eV": -0.14, "work_of_separation_J_per_m2": 0.65, "shortest_distance_across_A": 2.77, "interface_dipole_eV": -1.95, "alignment": "between types I and II, as the two conduction edges are nearly level"}, "standard_errors": {}, "definitions": {"valence_offset_eV": "The film's valence edge less the substrate's.", "conduction_offset_eV": "The film's conduction edge less the substrate's.", "work_of_separation_J_per_m2": "The energy to part the interface into two relaxed slabs, with the film still strained.", "shortest_distance_across_A": "The shortest distance between an atom of the substrate and one of the film.", "interface_dipole_eV": "How far joining raises the film's levels against the substrate's, from where a common vacuum level puts them."}, "search": ["the learned potential PET-MAD, with D3's dispersion, relaxed 32 placings, and has a work of separation of 0.72 J/m² for this one", "Sc₂Si₂O₇ ends, before relaxing and in one cell of its face, in ScO₂, Si₂O₃ at 1.6 Å, ScO₂ at 3.1 Å", "RbHoSe₂(0001) is made neutral by a partly filled outer plane, and ends, before relaxing and in 2 cells of its face, in Rb, Se₂ at 2.4 Å", "the potential has no spin, and was given Y in place of Ho"], "other_endings": [], "bonding": "shortest distance across 2.77 Å (Rb–O, the film's atom first); contacts within 1.17 times their covalent radii and 0.7 Å of both atoms' shortest: Rb–O 13.5 per nm² at 2.77–3.18 Å, Se–Sc 1.1 per nm² at 2.96 Å, Rb–Si 6.7 per nm² at 3.19–3.46 Å, Rb–Sc 3.4 per nm² at 3.25–3.36 Å", "structure": {"cell_A": [[3.248, 6.353, 0.0], [-10.795, 6.353, 0.0], [0.0, 0.0, 57.6]], "symbols": "Sc O O Si Si O O O O O Sc Sc O O Si Si O O O O O Sc Sc O O Si Si O O O O O Sc Sc O O Si Si O O O O O Sc Sc O O Si Si O O O O O Sc Sc O O Si Si O O O O O Sc Sc O O Si Si O O O O O Sc Sc O O Si Si O O O O O Sc Sc O O Si Si O O O O O Sc Sc O O Si Si O O O O O Sc Sc O O Si Si O O O O O Sc Sc O O Si Si O O O O O Sc Sc O O Si Si O O O O O Sc Sc O O Si Si O O O O O Sc Sc O O Si Si O O O O O Sc Rb Se Se Ho Ho Se Se Rb Rb Se Se Ho Ho Se Se Rb Rb Se Se Ho Ho Se Se Rb Rb Se Se Ho Ho Se Se Rb Rb Se Se Ho Ho Se Se Rb Rb Se Se Ho Ho Se Se Rb Rb Se Se Ho Ho Se Se Rb Rb Se Se Ho Ho Se Se Rb Rb Se Se Ho Ho Se Se Rb", "substrate_atoms": 165, "positions_from_the_learned_potential_A": [[-6.83, 9.53, 6.66], [-5.4, 8.11, 6.58], [-6.83, 4.6, 6.57], [-7.67, 4.95, 7.9], [-4.56, 7.75, 7.9], [-3.77, 6.35, 7.76], [-5.71, 10.28, 8.1], [-3.27, 8.78, 8.1], [-6.77, 4.91, 9.28], [-5.46, 7.79, 9.28], [-6.83, 9.53, 9.68], [-6.11, 6.35, 10.61], [-6.18, 11.03, 10.93], [-2.8, 8.03, 10.93], [-3.74, 8.11, 12.26], [-5.24, 10.95, 12.26], [-4.49, 9.53, 12.26], [-4.96, 7.03, 12.26], [-7.27, 5.68, 12.26], [-2.81, 8.03, 13.6], [-6.17, 11.03, 13.6], [-6.11, 6.35, 13.88], [-6.83, 9.53, 14.89], [-5.45, 7.85, 15.16], [-6.78, 4.85, 15.16], [-7.7, 4.93, 16.5], [-4.52, 7.78, 16.5], [-3.77, 6.35, 16.5], [-5.68, 10.2, 16.5], [-3.3, 8.86, 16.5], [-6.78, 4.85, 17.85], [-5.45, 7.85, 17.85], [-6.83, 9.53, 18.12], [-6.11, 6.35, 19.13], [-6.17, 11.03, 19.41], [-2.81, 8.03, 19.41], [-3.74, 8.11, 20.75], [-5.24, 10.95, 20.75], [-4.49, 9.53, 20.75], [-4.96, 7.03, 20.75], [-7.27, 5.68, 20.75], [-2.81, 8.03, 22.1], [-6.16, 11.03, 22.1], [-6.13, 6.35, 22.36], [-6.82, 9.53, 23.36], [-5.47, 7.85, 23.65], [-6.78, 4.88, 23.72], [-7.67, 4.91, 25.09], [-4.58, 7.75, 25.01], [-3.82, 6.32, 25.05], [-5.72, 10.26, 25.02], [-3.28, 8.74, 24.92], [-6.78, 4.59, 26.41], [-5.44, 7.99, 26.36], [-6.87, 9.44, 26.53], [-0.72, 3.18, 6.66], [0.71, 1.76, 6.58], [-8.26, 10.95, 6.57], [1.69, 4.95, 7.9], [-9.24, 7.75, 7.9], [-8.45, 6.35, 7.76], [0.4, 3.93, 8.1], [-7.95, 8.78, 8.1], [-8.2, 11.27, 9.28], [0.65, 1.44, 9.28], [-0.72, 3.18, 9.68], [-0.0, 0.0, 10.61], [-0.07, 4.68, 10.93], [-7.48, 8.03, 10.93], [-8.42, 8.11, 12.26], [0.87, 4.6, 12.26], [1.62, 3.18, 12.26], [-9.64, 7.03, 12.26], [2.09, 5.68, 12.26], [-7.49, 8.03, 13.6], [-0.05, 4.68, 13.6], [-7.55, 12.71, 13.88], [-0.72, 3.18, 14.89], [0.66, 1.5, 15.16], [-8.21, 11.2, 15.16], [1.66, 4.93, 16.5], [-9.2, 7.78, 16.5], [-8.45, 6.35, 16.5], [0.44, 3.85, 16.5], [-7.99, 8.86, 16.5], [-8.21, 11.2, 17.85], [0.66, 1.5, 17.85], [-0.72, 3.18, 18.12], [-7.55, 12.71, 19.13], [-0.05, 4.68, 19.41], [-7.49, 8.03, 19.41], [-8.42, 8.11, 20.75], [0.87, 4.6, 20.75], [1.62, 3.18, 20.75], [-9.64, 7.03, 20.75], [2.09, 5.68, 20.75], [-7.5, 8.03, 22.1], [-0.05, 4.68, 22.1], [-10.78, 6.35, 22.36], [-0.71, 3.17, 23.33], [0.65, 1.45, 23.72], [-8.17, 11.22, 23.68], [1.75, 4.96, 25.04], [-9.25, 7.77, 25.08], [-8.44, 6.35, 25.22], [0.43, 3.97, 24.93], [-7.96, 8.79, 24.98], [-8.21, 11.05, 26.4], [0.67, 1.74, 26.41], [-0.67, 3.36, 26.43], [-2.15, 9.53, 6.66], [-0.72, 8.11, 6.58], [-2.15, 4.6, 6.57], [-2.99, 4.95, 7.9], [0.12, 7.75, 7.9], [0.91, 6.35, 7.76], [-4.28, 3.93, 8.1], [-1.84, 2.42, 8.1], [-2.09, 4.91, 9.28], [-0.78, 7.79, 9.28], [-5.4, 3.18, 9.68], [-1.43, 6.35, 10.61], [-4.75, 4.68, 10.93], [-1.37, 1.67, 10.93], [-2.31, 1.75, 12.26], [-3.81, 4.6, 12.26], [-3.06, 3.18, 12.26], [-0.28, 7.03, 12.26], [-2.59, 5.68, 12.26], [-1.38, 1.67, 13.6], [-4.74, 4.68, 13.6], [-1.43, 6.35, 13.88], [-5.4, 3.18, 14.89], [-0.77, 7.85, 15.16], [-2.1, 4.85, 15.16], [-3.02, 4.93, 16.5], [0.16, 7.78, 16.5], [0.91, 6.35, 16.5], [-4.24, 3.85, 16.5], [-1.87, 2.5, 16.5], [-2.1, 4.85, 17.85], [-0.77, 7.85, 17.85], [-5.4, 3.18, 18.12], [-1.43, 6.35, 19.13], [-4.74, 4.68, 19.41], [-1.38, 1.67, 19.41], [-2.31, 1.75, 20.75], [-3.81, 4.6, 20.75], [-3.06, 3.18, 20.75], [-0.28, 7.03, 20.75], [-2.59, 5.68, 20.75], [-1.37, 1.68, 22.1], [-4.74, 4.68, 22.1], [-1.43, 6.35, 22.35], [-5.39, 3.18, 23.33], [-0.73, 7.85, 23.65], [-2.11, 4.85, 23.66], [-3.01, 4.92, 25.02], [0.16, 7.78, 25.01], [0.99, 6.39, 25.09], [-4.29, 3.87, 25.01], [-1.82, 2.48, 25.01], [-2.12, 4.74, 26.36], [-0.74, 7.95, 26.34], [-2.18, 9.35, 26.44], [-5.67, 11.6, 51.03], [-7.88, 7.41, 48.91], [-4.48, 9.5, 48.9], [-6.85, 9.52, 47.32], [-6.65, 5.31, 47.32], [-9.02, 5.32, 45.73], [-5.6, 7.43, 45.73], [-4.5, 9.54, 43.34], [-7.93, 7.42, 43.34], [-6.66, 5.3, 40.95], [-6.83, 9.53, 40.95], [-5.59, 7.42, 39.39], [-9.01, 5.31, 39.39], [-4.52, 9.55, 37.82], [-7.94, 7.43, 37.82], [-6.84, 9.54, 35.43], [-6.67, 5.31, 35.43], [-5.84, 11.68, 33.04], [-5.63, 7.51, 33.08], [-7.98, 7.5, 31.5], [-4.56, 9.6, 31.43], [-6.94, 9.56, 29.59], [0.39, 1.21, 30.09], [-8.95, 5.93, 27.9], [1.52, 7.37, 51.03], [-0.69, 3.18, 48.91], [-8.08, 11.62, 48.9], [0.35, 5.28, 47.32], [0.54, 1.07, 47.32], [-1.83, 1.08, 45.73], [1.6, 3.2, 45.73], [2.69, 5.31, 43.34], [-0.73, 3.19, 43.34], [0.54, 1.06, 40.95], [0.36, 5.3, 40.95], [1.61, 3.19, 39.39], [-1.81, 1.07, 39.39], [2.68, 5.32, 37.82], [-0.74, 3.2, 37.82], [0.35, 5.31, 35.43], [0.53, 1.07, 35.43], [1.35, 7.42, 33.09], [1.58, 3.23, 33.09], [-0.87, 3.23, 31.54], [2.58, 5.32, 31.45], [0.18, 5.23, 29.96], [-3.16, 3.27, 29.8], [1.45, 6.98, 27.83], [-2.07, 9.48, 51.03], [-4.29, 5.29, 48.91], [-0.88, 7.39, 48.9], [-3.25, 7.4, 47.32], [-3.06, 3.19, 47.32], [-5.43, 3.2, 45.73], [-2.0, 5.32, 45.73], [-0.91, 7.42, 43.34], [-4.33, 5.31, 43.34], [-3.06, 3.18, 40.95], [-3.23, 7.41, 40.95], [-1.99, 5.31, 39.39], [-5.41, 3.19, 39.39], [-0.92, 7.43, 37.82], [-4.34, 5.32, 37.82], [-3.25, 7.42, 35.43], [-3.07, 3.19, 35.43], [-5.45, 3.24, 33.07], [-2.04, 5.38, 33.12], [-4.35, 5.37, 31.52], [-0.96, 7.49, 31.42], [-3.28, 7.63, 29.93], [-6.72, 5.41, 30.06], [-4.5, 5.84, 27.77]], "relaxed_positions_A": [[-6.83, 9.53, 6.66], [-5.4, 8.11, 6.58], [-6.83, 4.6, 6.57], [-7.67, 4.95, 7.9], [-4.56, 7.75, 7.9], [-3.77, 6.35, 7.76], [-5.71, 10.28, 8.1], [-3.27, 8.78, 8.1], [-6.77, 4.91, 9.28], [-5.46, 7.79, 9.28], [-6.83, 9.53, 9.68], [-6.11, 6.35, 10.61], [-6.18, 11.03, 10.93], [-2.8, 8.03, 10.93], [-3.74, 8.11, 12.26], [-5.24, 10.95, 12.26], [-4.49, 9.53, 12.26], [-4.96, 7.03, 12.26], [-7.27, 5.68, 12.26], [-2.81, 8.03, 13.6], [-6.17, 11.03, 13.6], [-6.11, 6.35, 13.88], [-6.83, 9.53, 14.89], [-5.45, 7.85, 15.16], [-6.78, 4.85, 15.16], [-7.7, 4.93, 16.5], [-4.52, 7.78, 16.5], [-3.77, 6.35, 16.5], [-5.68, 10.2, 16.5], [-3.3, 8.86, 16.5], [-6.78, 4.85, 17.85], [-5.45, 7.85, 17.85], [-6.83, 9.53, 18.12], [-6.11, 6.35, 19.13], [-6.17, 11.03, 19.41], [-2.81, 8.03, 19.41], [-3.74, 8.11, 20.75], [-5.24, 10.95, 20.75], [-4.49, 9.53, 20.75], [-4.96, 7.03, 20.75], [-7.27, 5.68, 20.75], [-2.8, 8.03, 22.09], [-6.17, 11.03, 22.09], [-6.13, 6.35, 22.37], [-6.82, 9.53, 23.38], [-5.47, 7.86, 23.64], [-6.79, 4.87, 23.69], [-7.67, 4.91, 25.08], [-4.59, 7.74, 25.0], [-3.84, 6.31, 25.02], [-5.72, 10.25, 25.02], [-3.28, 8.73, 24.92], [-6.77, 4.59, 26.38], [-5.45, 7.98, 26.34], [-6.87, 9.45, 26.57], [-0.72, 3.18, 6.66], [0.71, 1.76, 6.58], [-8.26, 10.95, 6.57], [1.69, 4.95, 7.9], [-9.24, 7.75, 7.9], [-8.45, 6.35, 7.76], [0.4, 3.93, 8.1], [-7.95, 8.78, 8.1], [-8.2, 11.27, 9.28], [0.65, 1.44, 9.28], [-0.72, 3.18, 9.68], [-0.0, 0.0, 10.61], [-0.07, 4.68, 10.93], [-7.48, 8.03, 10.93], [-8.42, 8.11, 12.26], [0.87, 4.6, 12.26], [1.62, 3.18, 12.26], [-9.64, 7.03, 12.26], [2.09, 5.68, 12.26], [-7.49, 8.03, 13.6], [-0.05, 4.68, 13.6], [-7.55, 12.71, 13.88], [-0.72, 3.18, 14.89], [0.66, 1.5, 15.16], [-8.21, 11.2, 15.16], [1.66, 4.93, 16.5], [-9.2, 7.78, 16.5], [-8.45, 6.35, 16.5], [0.44, 3.85, 16.5], [-7.99, 8.86, 16.5], [-8.21, 11.2, 17.85], [0.66, 1.5, 17.85], [-0.72, 3.18, 18.12], [-7.55, 12.71, 19.13], [-0.05, 4.68, 19.41], [-7.49, 8.03, 19.41], [-8.42, 8.11, 20.75], [0.87, 4.6, 20.75], [1.62, 3.18, 20.75], [-9.64, 7.03, 20.75], [2.09, 5.68, 20.75], [-7.5, 8.03, 22.09], [-0.06, 4.68, 22.09], [-10.78, 6.35, 22.37], [-0.71, 3.17, 23.35], [0.66, 1.47, 23.69], [-8.18, 11.22, 23.66], [1.74, 4.96, 25.03], [-9.24, 7.77, 25.07], [-8.45, 6.35, 25.18], [0.42, 3.97, 24.93], [-7.96, 8.79, 24.98], [-8.2, 11.05, 26.38], [0.66, 1.73, 26.38], [-0.66, 3.37, 26.47], [-2.15, 9.53, 6.66], [-0.72, 8.11, 6.58], [-2.15, 4.6, 6.57], [-2.99, 4.95, 7.9], [0.12, 7.75, 7.9], [0.91, 6.35, 7.76], [-4.28, 3.93, 8.1], [-1.84, 2.42, 8.1], [-2.09, 4.91, 9.28], [-0.78, 7.79, 9.28], [-5.4, 3.18, 9.68], [-1.43, 6.35, 10.61], [-4.75, 4.68, 10.93], [-1.37, 1.67, 10.93], [-2.31, 1.75, 12.26], [-3.81, 4.6, 12.26], [-3.06, 3.18, 12.26], [-0.28, 7.03, 12.26], [-2.59, 5.68, 12.26], [-1.38, 1.67, 13.6], [-4.74, 4.68, 13.6], [-1.43, 6.35, 13.88], [-5.4, 3.18, 14.89], [-0.77, 7.85, 15.16], [-2.1, 4.85, 15.16], [-3.02, 4.93, 16.5], [0.16, 7.78, 16.5], [0.91, 6.35, 16.5], [-4.24, 3.85, 16.5], [-1.87, 2.5, 16.5], [-2.1, 4.85, 17.85], [-0.77, 7.85, 17.85], [-5.4, 3.18, 18.12], [-1.43, 6.35, 19.13], [-4.74, 4.68, 19.41], [-1.38, 1.67, 19.41], [-2.31, 1.75, 20.75], [-3.81, 4.6, 20.75], [-3.06, 3.18, 20.75], [-0.28, 7.03, 20.75], [-2.59, 5.68, 20.75], [-1.37, 1.68, 22.09], [-4.75, 4.68, 22.09], [-1.43, 6.35, 22.37], [-5.39, 3.18, 23.35], [-0.72, 7.85, 23.63], [-2.13, 4.83, 23.63], [-3.02, 4.91, 25.01], [0.16, 7.79, 25.01], [0.99, 6.4, 25.07], [-4.29, 3.86, 25.01], [-1.82, 2.49, 25.01], [-2.11, 4.75, 26.33], [-0.76, 7.95, 26.33], [-2.21, 9.33, 26.48], [-5.65, 11.62, 50.99], [-7.86, 7.43, 48.87], [-4.46, 9.52, 48.87], [-6.83, 9.53, 47.29], [-6.63, 5.32, 47.29], [-9.01, 5.33, 45.7], [-5.58, 7.45, 45.7], [-4.49, 9.56, 43.31], [-7.91, 7.44, 43.31], [-6.64, 5.31, 40.92], [-6.81, 9.55, 40.92], [-5.57, 7.44, 39.35], [-8.99, 5.32, 39.35], [-4.5, 9.56, 37.79], [-7.92, 7.45, 37.79], [-6.83, 9.56, 35.4], [-6.65, 5.32, 35.4], [-5.82, 11.69, 32.94], [-5.6, 7.53, 32.99], [-7.97, 7.5, 31.45], [-4.53, 9.62, 31.36], [-6.92, 9.58, 29.52], [0.4, 1.23, 30.05], [-8.94, 5.95, 27.88], [1.54, 7.38, 50.99], [-0.67, 3.19, 48.87], [-8.06, 11.64, 48.87], [0.37, 5.3, 47.29], [0.56, 1.09, 47.29], [-1.81, 1.09, 45.7], [1.61, 3.21, 45.7], [2.71, 5.32, 43.31], [-0.71, 3.2, 43.31], [0.56, 1.08, 40.92], [0.38, 5.31, 40.92], [1.63, 3.2, 39.35], [-1.8, 1.09, 39.35], [2.7, 5.33, 37.79], [-0.73, 3.21, 37.79], [0.37, 5.32, 35.4], [0.55, 1.09, 35.4], [1.37, 7.43, 33.02], [1.61, 3.24, 33.01], [-0.85, 3.25, 31.51], [2.59, 5.36, 31.42], [0.18, 5.26, 29.93], [-3.15, 3.28, 29.8], [1.44, 6.99, 27.82], [-2.06, 9.5, 50.99], [-4.27, 5.31, 48.87], [-0.86, 7.4, 48.87], [-3.23, 7.41, 47.29], [-3.04, 3.21, 47.29], [-5.41, 3.21, 45.7], [-1.98, 5.33, 45.7], [-0.89, 7.44, 43.31], [-4.31, 5.32, 43.31], [-3.04, 3.19, 40.92], [-3.21, 7.43, 40.92], [-1.97, 5.32, 39.35], [-5.39, 3.2, 39.35], [-0.9, 7.45, 37.79], [-4.32, 5.33, 37.79], [-3.23, 7.44, 35.4], [-3.05, 3.2, 35.4], [-5.43, 3.25, 32.99], [-2.02, 5.39, 33.04], [-4.34, 5.4, 31.49], [-0.95, 7.5, 31.4], [-3.25, 7.65, 29.86], [-6.69, 5.43, 30.01], [-4.46, 5.81, 27.75]], "largest_force_eV_per_A": 0.059}, "notes_on_the_results": {"warnings": ["Alone, the slab of RbHoSe₂ has states deep in its gap, as a face that isn't fully reconstructed does. Its bare levels, the dipole and the work may therefore be far from a real surface's, and so may the line-up where the crystals hardly bond.", "The joined cell has rearranged, moving an atom of Rb in RbHoSe₂ by 2.8 Å, and another search could end elsewhere.", "Alone, the slab of RbHoSe₂ has rearranged, moving an atom of Rb by 2.5 Å, much as in the joined cell. Its bare levels are that slab's, and the work is measured against it."]}, "run_times": ["structure search with the learned potential PET-MAD and D3 (237 atoms): 1,006 s on 16 vCPUs (AMD EPYC).", "r²SCAN+rVV10 potentials and edges of a bulk crystal in our DFT code, 2 runs (4 to 11 atoms): 5 to 6 s each on 16 vCPUs (AMD EPYC).", "HSE06 band edges of a bulk crystal in our DFT code (11 atoms): 7 s on 16 vCPUs (AMD EPYC).", "HSE06 band edges of a bulk crystal in our DFT code (4 atoms): 20 s on 16 vCPUs (AMD EPYC).", "r²SCAN+rVV10 relaxation of a slab in our DFT code, 3 runs (72 to 237 atoms): 76 to 699 s each on 16 vCPUs (AMD EPYC).", "r²SCAN+rVV10 single point of a slab in our DFT code, 3 runs (72 to 237 atoms): 103 to 672 s each on 16 vCPUs (Intel Xeon)."]}